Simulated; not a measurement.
{"reaction": "Ta(CH3)3Cl2 + SiH3N(CH3)2 → Ta(N(CH3)2)(CH3)2Cl2 + SiH3CH3", "what": "Exchange of ligands in the gas: CH3 on Ta changes places with N(CH3)2 on the Si of SiH3N(CH3)2.", "about": "One reaction of two uncharged molecules in the gas. The first is a precursor for atomic layer or chemical vapour deposition, a fragment of one or the product of its earlier exchanges, and the other a co-reactant, etchant, by-product or radical that it may meet. Such reactions run where doses overlap, and are only analogues of those on a surface. The reaction was listed by rule, so the same pair may react faster in another way, and its molecules may never have been made. Each is taken as a monomer, though some, such as BH3 and many of Al's, dimerise. Formulas show which atoms are joined, and no multiple bonds.", "method": {"program": "PySCF 2.15.1, in Gaussian basis sets with density fitting. Elements beyond Kr have scalar-relativistic core potentials, and lighter ones no relativity.", "search": "The learned potential OrbMol-v2 searched each molecule's shapes, conformers and spins. It sought the path from random guesses with the bonds half made, and by drawing the free molecules together, and followed each saddle down on both sides. Isomers of one complex are taken to interconvert freely.", "structures": "The lowest few forms of each molecule and the lowest path's saddles were relaxed in ωB97X-D3(BJ), in def2-TZVP with def2-SVP on C and H. So were that path's intermediates, and the reactants' complex and the deepest one where the potential binds them by over 34 kJ/mol, in one whole spin. That functional also gave the harmonic vibrations (by finite differences), the dipoles, the Mayer bond orders and the Hirshfeld charges, whose free atoms are spherical, spin-restricted Hartree–Fock ones.", "energies": "Single points on those structures in def2-TZVPD, with no counterpoise correction. ωB97M-V is the main method, and each molecule has the spin that is lowest in it. Open shells are unrestricted, and so is a singlet saddle, pair's complex or molecule with a partly filled d shell, where ωB97X-D3(BJ) finds that lower. Those states were tested for stability only in that functional, from which the others start. The d⁰ molecules of Cr, Ru and Os were tested too, unless a doubt says otherwise, but are taken as open shells only where all four functionals prefer that by 8 kJ/mol or more, since exact exchange favours it. Other singlet molecules are restricted and untested. r²SCAN has no exact exchange, and usually puts barriers too low. Spin–orbit coupling is left out, but for the levels of free O, OH and halogen atoms, which are from separate first-order PBE0 runs in our DFT code.", "CCSD(T)": "On restricted Hartree–Fock orbitals with a frozen core, in def2-TZVPP, plus MP2's change on going to def2-QZVPP. It isn't extrapolated to a complete basis. Transition metals' outer s and p shells, and the d shells of Ga to Br and In to I, are correlated in these valence bases with no counterpoise correction, which overbinds their saddles and complexes (by up to 26 kJ/mol, or 39%, in a few tests in MP2).", "thermal_terms": "Ideal gases at 1 bar, of rigid rotors with unscaled harmonic vibrations, each in one conformer. The entropy of modes under about 100 cm⁻¹ is damped by Grimme's formula. All the methods share these terms.", "rates": "Transition-state theory from the free reactants over each saddle, with Eckart's tunnelling. That is in series with their meeting, as hard spheres 5 Å across, and with the products' parting, by detailed balance with such a meeting (or for a single product, with its falling apart at kT/h). They're forward rates, in the limit of high pressure, with any complex in a steady state. An error of 10 kJ/mol changes one eightfold at 300 °C. The shared entropies' error can be tenfold too, and isn't in the spread."}, "known_errors": ["Against measurements on small molecules, ωB97M-V missed three of our five marks. Its reaction enthalpies are off by 7 kJ/mol on average (8%) in 27 cases with no transition metal, which passed, and by 20 (24%) in 14 with one, which missed. Its 16 rates of abstraction are off threefold on average, which passed. Its 12 other rates are off twentyfold, and their changes between like cases by 106%, which missed. The worst are its only two of transition metals: Ti(NMe2)4 with NH3 is ten million times too slow, for no known reason, and Fe(CO)4 with H2, which changes spin, 20,000 times too fast. Its 20 activation energies are off by 7 kJ/mol (42%), which missed. In that order CCSD(T), which lacks that Ti case, is off by 6%, 16%, elevenfold, eightfold and 21%. Four more cases have no calculated rate. Nearly all the rates are of silanes and germanes, and none is of Mo, W, Ru, Rh or Ir, nor of an exchange between centres, a silylation, an addition to an oxo or a transfer of O.", "In 47 random cases with a rate, most of them small, a separate search from other random starts gave one over ten times higher in 1 (2%), by 300,000 times, and over ten times lower in 2.", "DFT refines only the potential's lowest saddle for a stage, unless that fails. "], "molecules": {"Ta(CH3)3Cl2": {"spin": "singlet", "reacting_bonds": ["Ta–C 2.14 Å, order 1.10"], "charges_e": ["Ta +0.68"], "dipole_D": 0.05, "symmetry_number": 6}, "SiH3N(CH3)2": {"spin": "singlet", "reacting_bonds": ["Si–N 1.72 Å, order 1.11"], "charges_e": ["Si +0.34"], "dipole_D": 1.06, "symmetry_number": 1}, "Ta(N(CH3)2)(CH3)2Cl2": {"spin": "singlet", "reacting_bonds": ["Ta–N 1.92 Å, order 1.28"], "charges_e": ["Ta +0.65"], "dipole_D": 3.0, "symmetry_number": 2}, "SiH3CH3": {"spin": "singlet", "reacting_bonds": ["Si–C 1.87 Å, order 1.10"], "charges_e": ["Si +0.31"], "dipole_D": 0.83, "symmetry_number": 3}}, "reaction_enthalpy_at_298_K_kJ_mol": {"ωB97M-V": -73.5, "PW6B95-D3(BJ)": -78.4, "PBE0-D3(BJ)": -81.1, "r²SCAN-D4": -81.8, "CCSD(T)": -82.9, "range": "9.4 kJ/mol, 12% of their mean size", "signs": "agree"}, "of_which_zero_point_kJ_mol": 2.8, "reaction_entropy_at_298_K_J_mol_K": -13.1, "ωB97M-V_reaction_free_energy_at_1_bar_kJ_mol": {"100 °C": -68.4, "200 °C": -66.9, "300 °C": -65.3, "400 °C": -63.6}, "paths": [{"whole_spin": "singlet", "tries": 128, "path": "The lowest found. A lower one may exist.", "stages": [{"saddle_between": "the reactants' complex and the products' complex, by descents on the potential, whose saddle is like this one", "imaginary_mode_cm-1": "242i", "enthalpy_over_the_free_reactants_at_298_K_kJ_mol": {"ωB97M-V": 79.9, "PW6B95-D3(BJ)": 66.3, "PBE0-D3(BJ)": 74.2, "r²SCAN-D4": 85.6, "range": "19.3 kJ/mol, 25% of their mean size", "signs": "agree"}, "of_which_zero_point_kJ_mol": 20.6, "entropy_at_298_K_J_mol_K": -240.9, "parting": ["Ta–C 2.41 Å, order 0.52", "Si–N 1.87 Å, order 0.75"], "forming": ["Ta–N 2.23 Å, order 0.56", "Si–C 2.14 Å, order 0.62"], "other_bonds_between_the_two": ["Ta–Si 2.71 Å, order 0.32", "Ta–H 2.13 Å, order 0.24"], "charge_on_the_first_reactants_atoms_e": -0.13, "structure_Å": "Ta 0.00 0.00 0.00; C 1.32 1.72 -0.02; H 1.22 2.38 -0.89; H 2.37 1.44 0.12; H 1.00 2.29 0.87; C -1.54 -0.18 1.53; H -2.56 -0.09 1.13; H -1.45 -1.11 2.11; H -1.37 0.66 2.22; C -1.40 -1.47 -1.30; H -1.32 -2.46 -1.80; H -1.68 -1.75 -0.27; H -2.24 -0.94 -1.76; Cl -1.55 1.64 -0.78; Cl 1.32 -0.65 1.85; C 1.11 -2.95 -0.50; H 1.67 -3.06 0.44; H 0.07 -3.22 -0.30; H 1.52 -3.66 -1.25; N 1.24 -1.57 -0.98; C 2.67 -1.23 -1.09; H 3.18 -1.95 -1.74; H 2.80 -0.23 -1.52; H 3.13 -1.24 -0.09; Si 0.31 -0.99 -2.50; H -0.72 -1.06 -3.58; H 1.52 -1.19 -3.38; H 0.44 0.45 -2.04"}], "lowest_complexes_found": [{"what": "the reactants' complex", "enthalpy_over_the_free_reactants_at_298_K_kJ_mol": {"ωB97M-V": -24.1, "PW6B95-D3(BJ)": -21.1, "PBE0-D3(BJ)": -10.8, "r²SCAN-D4": -7.9, "range": "16.2 kJ/mol, 101% of their mean size", "signs": "agree"}, "entropy_at_298_K_J_mol_K": -211.1, "parting": ["Ta–C 2.16 Å, order 1.11", "Si–N 1.78 Å, order 0.92"], "forming": ["Ta–N 2.66 Å, order 0.22", "Si–C 3.67 Å, order 0.00"], "charge_on_the_first_reactants_atoms_e": -0.13}]}], "rates": {"°C": [100, 200, 300, 400], "log10_rate_constant_cm3_per_molecule_and_s": {"ωB97M-V": [-30.0, -27.3, -25.6, -24.3], "PW6B95-D3(BJ)": [-28.1, -25.9, -24.3, -23.2], "PBE0-D3(BJ)": [-29.2, -26.7, -25.0, -23.8], "r²SCAN-D4": [-30.8, -28.0, -26.1, -24.7], "range": [2.7, 2.1, 1.8, 1.5]}, "ωB97M-V_log10_chance_per_collision": [-20.5, -17.9, -16.1, -14.8], "ωB97M-V_limited_at_300_°C_by": "a saddle", "ωB97M-V_tunnelling_factor_at_the_highest_saddle": [1.0, 1.0, 1.0, 1.0]}, "run_times": ["search over shapes, conformers and spins, with the learned potential OrbMol-v2, 4 runs (8 to 20 atoms): 14 to 79 s each on 4 vCPUs (AMD EPYC, Intel Xeon).", "ωB97X-D3(BJ) relaxations and vibrations, and single points in four functionals, in PySCF, 2 runs (15 to 20 atoms): 556 to 1,755 s each on 8 vCPUs (AMD EPYC, Intel Xeon).", "ωB97X-D3(BJ) relaxations and vibrations, and single points in four functionals, in PySCF, 2 runs (8 to 13 atoms): 72 to 245 s each on 4 vCPUs (AMD EPYC).", "search for a reaction's path, with the learned potential OrbMol-v2, 2 runs (28 atoms): 1,378 to 1,424 s each on 16 vCPUs (AMD EPYC).", "ωB97X-D3(BJ) saddle search and vibrations, and single points in four functionals, in PySCF (28 atoms): 2,815 s on 16 vCPUs (AMD EPYC).", "ωB97X-D3(BJ) relaxation of a complex, its vibrations, and single points in four functionals, in PySCF (28 atoms): 2,570 s on 16 vCPUs (AMD EPYC).", "CCSD(T) in a triple-zeta basis, and MP2 in that and a quadruple-zeta one, in PySCF (15 atoms): 2,307 s on 16 vCPUs (AMD EPYC).", "CCSD(T) in a triple-zeta basis, and MP2 in that and a quadruple-zeta one, in PySCF (13 atoms): 349 s on 8 vCPUs (AMD EPYC).", "CCSD(T) in a triple-zeta basis, and MP2 in that and a quadruple-zeta one, in PySCF (20 atoms): 8,283 s on 32 vCPUs (AMD EPYC).", "CCSD(T) in a triple-zeta basis, and MP2 in that and a quadruple-zeta one, in PySCF (8 atoms): 39 s on 4 vCPUs (AMD EPYC)."]}